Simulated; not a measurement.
{"formula": "Ba2Rh3IrGe4", "space_group": "P-4m2", "property": "plasma frequency and Fermi velocity", "method": {"name": "r²SCAN", "program": "The DFT code and BoltzTraP2 26.3.1", "known_error": "In our tests on 28 metals, its plasma frequencies missed the measured ones by 13% in the median and were mostly too high, most of all in the magnets Fe and FeSn, at 1.7 and 2.6 times the measured."}, "notes": ["BoltzTraP2 interpolated the bands from 105 irreducible k-points. The sums over the Fermi surface are at 300 K, without spin–orbit coupling. The plasma frequency is Drude's, unscreened. All electrons are taken to have one mean free path λ, which isn't calculated. Correlations that make electrons heavier are left out."], "values": {"plasma_frequency_eV": 3.09, "rms_fermi_velocity_1e5_m_per_s": 5.98, "resistivity_times_mean_free_path_1e-16_ohm_m2": 32.5, "lowest_plasma_frequency_eV": 2.62, "highest_plasma_frequency_eV": 3.86, "resistivity_times_mean_free_path_along_best_axis_1e-16_ohm_m2": 24.4, "resistivity_times_mean_free_path_along_worst_axis_1e-16_ohm_m2": 38.9}, "structure": {"cell": {"a": 4.188, "c": 12.175}, "sites": [["Ba", "2g", 0, 0.5, 0.2508], ["Rh", "1a", 0, 0, 0], ["Rh", "1b", 0.5, 0.5, 0], ["Rh", "1c", 0.5, 0.5, 0.5], ["Ir", "1d", 0, 0, 0.5], ["Ge", "2g", 0, 0.5, 0.603], ["Ge", "2g", 0, 0.5, 0.8985]], "relaxed_in": "r²SCAN", "starting_structure": "a guess, made by putting other elements into another crystal's structure, and relaxing or resizing it with learned potentials"}, "ground_state": {"method": "r²SCAN", "program": "dft", "energy_above_hull_meV_per_atom": 0, "magnetic_order": "none"}, "notes_on_the_results": {"notes": ["The plasma frequency is 2.62 eV in the ab plane and 3.86 along c, with a root mean square of 3.09. On their own k-mesh, these sums have 0.22 states per eV and atom at the Fermi level.", "The resistivity times λ is 38.9 × 10⁻¹⁶ Ω m² in the ab plane and 24.4 along c, with a harmonic mean of 32.5."]}, "run_times": {"this_property": ["r²SCAN single point with band energies (10 atoms, 196 k-points, bands at 50 k-points): 30 s on 4 vCPUs (AMD EPYC).", "r²SCAN single point with band energies, 2 runs (10 atoms, 196 k-points): 18 s (bands at 105 k-points) and 29 s (bands at 320 k-points) on 16 vCPUs (AMD EPYC).", "BoltzTraP2, band interpolation and Boltzmann transport, 2 runs (10 atoms, 9 bands): 4 s (50 irreducible k-points) and 6 s (105 irreducible k-points) on 4 vCPUs (AMD EPYC).", "Together these used 15 vCPU-minutes."]}}